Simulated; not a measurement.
{"what": "One Ar atom of 50 eV hits amorphous SiO₂ with 1.4 free OH per nm², at 30° from the normal, as an ion from a plasma would", "aimed_at": "point 2 of an evenly scattered sequence, travelling at 36° from the x axis", "series": "Other records change one of the energy, the projectile, the angle, the aim and the surface.", "method": "Born–Oppenheimer dynamics on r²SCAN forces from plane-wave PAW DFT in VASP, at a cutoff of 400 eV, with the PAW files O_GW_new, Si_GW, H_GW and Ar_GW, the Γ point, Gaussian smearing of 0.08 eV and no dipole correction. Our script moved the atoms by velocity Verlet, with a varying time step. The slab was relaxed in r²SCAN, to forces of 0.12 eV/Å, and starts at rest, with no thermal or zero-point motion. The Ar arrives as a neutral atom with 50 eV far from the surface, and stands for an ion that has been neutralised on its way in. The atoms at the slab's back are on weak springs, with friction and a mass of at least 16 daltons, so that they take up the shock as a deep solid would. Atoms over 6.8 Å to the side of the first contact have a weaker friction, which takes up what would have spread sideways, unless the projectile has touched them or they're off their sites. Spin-polarised states are tried as atoms come loose. They're also tried every 70 steps while a bond is broken. If a trial's state is lower, and the atom or group that gains the moment is loose, that gets the difference back as motion, having been pulled back by too high a state. Otherwise the difference is lost. Whatever comes clear of the slab is taken out of the cell, and its energy is corrected for the rest of its way by calculating it and the slab apart. The run ends 60 fs after the last atom had 1 eV or was on its way out, or at a limit of time or steps. It goes on for up to 510 fs after the hardest collision while a halogen, or a projectile heavier than He, is driven in and most of the energy is potential, since it may then rebound. If a bond has changed, an atom other than H is over 2 Å from its place, or the slab has gained or lost an atom, it's then relaxed with its back held, which is a sudden quench.", "surface": "The slab was cut from a glass that the learned potential PET-MAD-S 1.6 quenched from the melt, and that r²SCAN+rVV10 relaxed to zero stress. Its lower part is held, and the cut bonds there are capped with H or OH. That potential chose which silanols to condense, and annealed the top, and r²SCAN+rVV10 then chose among several forms. This is one patch of 1.5 nm² of one glass, whose sites differ from each other and from other patches'. It has strained small rings, and hollows about 5 Å deep. Its two silanols are a vicinal pair, with no hydrogen bond. One top Si is strongly flattened, and may be unusually reactive. For this impact it was repeated sideways, to 2 times the area. The cell is Si₅₈O₁₁₆H₁₆, over 290 Å², and 10.0 Å thick. Here only 38 atoms count as its back, and the rest are free.", "known_errors": "This is one trajectory, and no yield or mean. The first collision changes smoothly with the aim and the energy, but what leaves and what damage stays can change wholly with a shift of a few tenths of an Å, as a real surface's vibrations would bring. The surface is undamaged, where one under a plasma is soon disordered. The electrons stay in their ground state, so an ion's neutralisation energy and any heating of the electrons are left out. Along the part of its path that lies no more than 1 Å outside the slab, Lindhard and Scharff's formula puts the projectile's loss to them at 5.6 eV (11% of its energy), which is only a rough guide for so slow an atom, and ignores the slab's gap, which should lessen it. The usual cells' sizes and frictions were tested with the learned potential NEP89 and a ZBL repulsion, on 780 impacts of Ar at 25 to 75 eV on 13 surfaces, against cells of about 800 to 1,500 atoms, which for the amorphous ones were wider but no deeper. The projectile's fate was the same in 97%, and the energy that it kept differed by a mean 0.4% of the impact's. Where either cell lost an atom off its top, both lost as many in about 70%. The counts of broken bonds differed by 28% of their mean. This sort of impact hasn't been checked against measurements.", "depths": "Depths count down from the host's top, which is the highest atom of its own elements in the slab at rest, outside any loose molecule, and are negative above that. Bonds are judged by distance.", "first_atoms_near_the_line_of_flight_in_r²SCAN": [{"atom": "O", "depth_Å": 0.99, "off_the_line_by_Å": 1.84, "bonded_to": "2 Si", "its_shortest_bond_Å": 1.66, "Bader_charge_e": -1.6}, {"atom": "O", "depth_Å": 2.79, "off_the_line_by_Å": 1.53, "bonded_to": "2 Si", "its_shortest_bond_Å": 1.6, "Bader_charge_e": -1.62}, {"atom": "O", "depth_Å": 5.32, "off_the_line_by_Å": 1.73, "bonded_to": "2 Si", "its_shortest_bond_Å": 1.6, "Bader_charge_e": -1.62}, {"atom": "O", "depth_Å": 5.41, "off_the_line_by_Å": 1.81, "bonded_to": "2 Si", "its_shortest_bond_Å": 1.62, "Bader_charge_e": -1.62}], "outcome_in_r²SCAN": "The Ar goes right through the slab, and keeps 9.50 eV (19.0% of its energy). Nothing else leaves within 195 fs. No bond is left broken or new.", "the_trajectory_in_r²SCAN": {"fs": 195, "steps": 162, "its_closest_approaches_Å": {"H": 2.7, "O": 1.63, "Si": 1.83}, "what_came_clear": [{"what": "Ar", "through": "the back", "clear_after_fs": 135, "kinetic_energy_far_away_eV": 9.5, "degrees_from_the_normal": 44, "turned_by_degrees": 71, "cost_of_the_rest_of_its_way_when_taken_out_eV": 0.03}], "greatest_kinetic_energy_of_one_of_the_slab's_atoms_eV": {"O": {"in_the_trajectory": 8.62, "from_a_head-on_collision_of_two_free_atoms": 40.84}, "Si": {"in_the_trajectory": 1.63, "from_a_head-on_collision_of_two_free_atoms": 48.48}, "H": {"in_the_trajectory": 0.07, "from_a_head-on_collision_of_two_free_atoms": 4.8, "note": "This leaves out the H atoms at the slab's back, which were given a mass of 16 daltons."}}, "where_the_energy_is_at_the_end_eV": {"the_motion_of_all_that_left": 9.5, "the_motion_of_all_that_stayed": 7.44, "potential_energy": 6.24, "taken_up_by_friction": 26.84, "lost_by_the_total's_error": -0.02}, "some_steps": {"columns": ["fs", "the projectile's depth, Å", "its kinetic energy, eV", "its nearest atom, Å", "the slab's kinetic energy, eV", "the potential energy, eV"], "rows": [[0.8, -1.32, 50.01, "O 3.32", 0.0, -0.01], [5.0, -0.76, 49.91, "O 2.80", 0.0, 0.08], [9.2, -0.2, 49.35, "O 2.36", 0.01, 0.61], [13.4, 0.37, 47.87, "O 2.06", 0.13, 1.96], [17.7, 0.93, 46.66, "O 2.01", 0.65, 2.65], [22.1, 1.49, 46.81, "O 2.24", 1.03, 2.11], [26.4, 2.05, 46.4, "O 2.17", 0.95, 2.59], [30.8, 2.62, 45.49, "O 2.04", 1.22, 3.22], [48.3, 4.85, 43.46, "O 2.12", 1.74, 4.68], [69.2, 6.94, 25.62, "O 2.03", 9.6, 12.33], [80.6, 7.64, 13.27, "O 1.63", 10.77, 20.24], [93.1, 8.23, 8.48, "Si 2.33", 10.42, 17.77], [130.6, 10.03, 9.53, "O 3.57", 10.42, 9.23], [171.1, null, null, null, 6.42, 8.61]]}}, "the_hardest_collision": {"about": "The step with the greatest force on the projectile, before anything had left. Its potential energy counts from the slab at rest and the projectile far away, and is a single point in each method on r²SCAN's structures.", "fs": 80.6, "depth_Å": 7.64, "nearest_atom": "O", "distance_Å": 1.63, "r²SCAN_force_eV_per_Å": 25.8, "the_projectile's_kinetic_energy_eV": 13.27, "potential_energy_eV": {"r²SCAN": 19.56, "r²SCAN+rVV10": 19.37, "PBEsol": 18.14, "RPBE": 19.3}, "the_methods'_spread": "1.42 eV, which is 3% of the impact's energy", "potential_energy_in_tests_eV": {"r²SCAN with a cutoff of 600 eV": 19.44}}, "starting_structure": {"about": "36 atoms at and beneath the first contact, relaxed in r²SCAN. All places are in Cartesian Å, with x and y from the aim, and z from the host's top. The line of flight crosses x = y = 0 at z = 2.08.", "cell": [[11.864, 12.041, 0.0], [-12.232, 12.041, 0.0], [0.0, 0.0, 24.0]], "r²SCAN_gap_on_these_k-points_eV": 5.86, "atoms": ["O 3.67 4.71 -0.36", "O 4.27 2.22 -0.64", "O 5.26 -0.17 -0.69", "O 2.66 -0.33 -0.99", "O 1.51 -2.84 -1.08", "Si 4.69 3.74 -1.16", "Si 3.96 0.72 -1.21", "O 4.28 -2.23 -1.65", "Si 5.74 -1.40 -1.69", "Si 2.66 -1.83 -1.71", "Si 0.24 -3.59 -1.87", "O -0.57 -2.38 -2.62", "O 3.73 1.03 -2.79", "O 4.52 3.90 -2.79", "O 0.92 -4.67 -2.87", "Si -2.41 4.27 -3.28", "O 2.31 -1.98 -3.35", "O -3.10 -2.07 -3.37", "O -1.80 2.73 -3.39", "O -1.52 0.01 -3.60", "Si -1.56 -1.63 -3.69", "O -3.83 1.16 -4.16", "O 4.50 -1.05 -4.20", "Si -2.21 1.37 -4.22", "Si 4.16 0.54 -4.25", "Si 3.54 -2.34 -4.36", "O 0.32 5.17 -4.38", "O 5.60 1.23 -4.55", "O -1.11 -2.11 -5.18", "O 2.98 0.69 -5.32", "O -1.76 1.60 -5.77", "O 0.83 1.86 -6.02", "O 0.84 -0.74 -6.30", "Si 1.76 0.59 -6.37", "Si -0.28 -1.89 -6.56", "Si -0.59 2.34 -6.65"]}, "run_times": ["r²SCAN relaxation in VASP, 2 runs (190 atoms): 3,736 to 6,048 s each on 32 vCPUs (Intel Xeon).", "single points of a free atom or molecule in VASP, in several spin states (r²SCAN), 2 runs (1 atoms): 32 to 34 s each on 16 vCPUs (AMD EPYC, Intel Xeon).", "a leg of a r²SCAN trajectory in VASP, 3 runs (191 atoms): 5,315 to 7,315 s each on 32 vCPUs (AMD EPYC, Intel Xeon).", "single points in VASP (r²SCAN, r²SCAN+rVV10, PBEsol, RPBE), 2 runs (190 to 191 atoms): 674 to 1,046 s each on 32 vCPUs (AMD EPYC).", "single points of a free atom or molecule in VASP, in several spin states (r²SCAN, r²SCAN+rVV10, PBEsol, RPBE) (1 atoms): 54 s on 16 vCPUs (AMD EPYC).", "r²SCAN single point in VASP, with Bader's charges by critic2 (190 atoms): 335 s on 32 vCPUs (AMD EPYC).", "single point in VASP (r²SCAN), 2 runs (190 to 191 atoms): 813 to 971 s each on 32 vCPUs (AMD EPYC, Intel Xeon)."]}